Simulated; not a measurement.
{"formula": "RbSnPO4", "space_group": "P2_1/m", "property": "orbital make-up of the electronic states", "method": {"name": "r²SCAN, with Löwdin's projections of the states", "program": "our DFT code", "known_error": "In our tests on 61 crystals, our DFT code and VASP agreed within 0.05 eV on a centre and 1 point on a share nine times in ten, but another choice of orbitals often changes a share by 10 to 60% of itself, and typically moves a centre by 0.1 eV, or by 0.3 for an early metal's d and 0.7 for a metal's p."}, "notes": ["Our DFT code projects the states on free atoms' orbitals, made orthogonal by Löwdin's method, and our own script averages over energy, so counts and shares are approximate.", "A shell's centre is the mean energy of the middle 80% of its filled states, over all its element's atoms, and its marks are the means around their 10% and 90% points. Its count includes its share of the bonds, so a formally empty shell has one too.", "What a shell has below the lowest energy that is counted, as in the 2s bands of N, O and F, is left out, so its count can be short.", "Energies are from the valence-band top, and states are counted down to −12 eV, or −17 for Rb 4p and Sn 5s. A shell may have gaps between its marks, so its centre is a mean and needn't be a level. Weight in a distant band can pull a mark far out, and the centre too.", "The shares of the highest filled and the lowest empty state are means over any states that are degenerate with them. Those within 0.3 eV can differ, since a flatter band nearby can outweigh that state.", "The rest of the states lies in shells that aren't named, such as most elements' outer s, or in no orbital, as between the atoms. Most metals' empty p shells aren't projected on, so their neighbours' counts and shares take in part of that weight.", "These states are calculated without spin–orbit coupling, which would split Rb 4p and Sn 5p.", "The remaining notes are on the crystal's structure and ground state.", "The gap in r²SCAN is typically 20 to 30% too narrow, by our tests."], "values": {"filled_shells": {"Rb 4p": {"electrons_per_atom": 6.0, "centre_eV": -9.15, "lower_mark_eV": -9.3, "upper_mark_eV": -8.9}, "Sn 5s": {"electrons_per_atom": 1.6, "centre_eV": -3.49, "lower_mark_eV": -8.2, "upper_mark_eV": -0.2}, "Sn 5p": {"electrons_per_atom": 1.2, "centre_eV": -2.75, "lower_mark_eV": -6.7, "upper_mark_eV": -0.2}, "P 3p": {"electrons_per_atom": 1.1, "centre_eV": -5.34, "lower_mark_eV": -7.0, "upper_mark_eV": -3.2}, "O 2p": {"electrons_per_atom": 5.0, "centre_eV": -3.16, "lower_mark_eV": -6.7, "upper_mark_eV": -1.0}}, "shares_within_0.3_eV_of_the_valence_band_top_percent": {"O 2p": 44, "Sn 5s": 36, "Sn 5p": 17, "the rest": 3}, "shares_within_0.3_eV_of_the_conduction_band_bottom_percent": {"Sn 5p": 72, "O 2p": 9, "Sn 5s": 1, "P 3p": 1, "the rest": 18}, "shares_of_the_highest_filled_state_percent": {"Sn 5s": 44, "O 2p": 37, "Sn 5p": 15, "P 3p": 1, "the rest": 3}, "shares_of_the_lowest_empty_state_percent": {"Sn 5p": 73, "O 2p": 8, "Sn 5s": 1, "P 3p": 1, "the rest": 17}}, "structure": {"cell": {"a": 6.915, "b": 5.461, "c": 7.969, "beta": 114.12}, "sites": [["Rb", "2e", 0.2353, 0.25, 0.0223], ["Sn", "2e", 0.2847, 0.25, 0.5414], ["P", "2e", 0.8011, 0.25, 0.2822], ["O", "2e", 0.9102, 0.25, 0.1524], ["O", "2e", 0.9601, 0.25, 0.4883], ["O", "4f", 0.3429, 0.5193, 0.7488]], "relaxed_in": "r²SCAN", "starting_structure": "a guess, made by putting other elements into another crystal's structure, and relaxing or resizing it with learned potentials"}, "ground_state": {"method": "r²SCAN", "program": "our DFT code", "energy_above_hull_meV_per_atom": 0, "magnetic_order": "none"}, "notes_on_the_results": {"notes": ["The highest energy at which Rb 4p holds most of the states is −8.94 eV, with no empty range between that and the next filled states."]}, "run_times": {"this_property": ["Our DFT code, r²SCAN single point with density of states (14 atoms, 80 k-points, 720-point k-mesh for the density of states): 35 s on 16 vCPUs (Intel Xeon)."]}}